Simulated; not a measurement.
{"formula": "Ba4Hf3TiO12", "space_group": "Amm2", "property": "lattice thermal conductivity", "of": {"temperature_K": 300}, "method": {"name": "the phonons' Boltzmann equation with three-phonon, four-phonon and isotope scattering, and wave-like tunnelling between branches, on forces from r²SCAN", "program": "The DFT code, phono3py 4.13 and FourPhonon 1.3, with our own scripts for the force constants", "known_error": "In our test of r²SCAN near 300 K on 44 crystals that are bonded in three dimensions, it lay typically 13% above single crystals' measured values and 50% above polycrystals', and one in ten was off by a factor of 2."}, "notes": ["Hf and Ti are ordered here on sites with like surroundings, over which a real sample may mix them at random. The conductivity is the ordered model's. Scattering by disorder is left out, so the disordered alloy's may be several times lower, above all where it mixes unlike masses.", "The conductivity is a mean over directions, for the perfect lattice as it is at 0 K, whether or not that survives to this temperature.", "The force constants were fitted to the forces in 70 randomly displaced supercells, with Born charges found by perturbation theory with r²SCAN.", "The strongest bonds set the cubic forces' share, which says little of a loosely held atom.", "The carriers' medians are weighted by the heat that each mode carries, and that of the free path needn't be the product of the other two. These medians follow whichever modes still carry the heat, so more scattering can raise them.", "Branches are counted from the lowest at each wavevector.", "The phonons' mesh has 294 wavevectors, and a listed mode's share of the heat is that of all its equivalent wavevectors together. The modes nearest Γ also stand for the longer waves that the mesh misses, so their shares, and those of the lowest frequencies, depend on the mesh.", "Tunnelling between branches is in the conductivity, and is left out of the shares of the heat and of the medians.", "This cell is nearly made up of copies of a smaller one, whose branches it folds together, so tunnelling's share isn't settled. In our test, on structures that a learned potential relaxed and with its forces, practically pure MgO, Si and AlN in cells of 16 to 64 atoms got 11 to 25% less conductivity than in their own cells, and up to 22% of it counted as tunnelling, against under 1%.", "An element's sites are numbered in the order in which the structure lists them.", "Wavevectors q are in the reciprocal axes of the conventional cell.", "The values leave out spin–orbit coupling.", "The remaining notes are on the crystal's structure and ground state.", "In a wide-gap oxide of Ti, V, Nb, Ta, Mo or W, the gap in r²SCAN is typically 0 to 15% below the measured edge of absorption, by our tests."], "values": {"conductivity_W_per_m_K": 5.6, "conductivity_by_axis_W_per_m_K": {"a": 4.6, "b": 6.2, "c": 6.1}, "isotopically_pure_conductivity_W_per_m_K": 5.6, "conductivity_in_100_nm_grains_W_per_m_K": 4.4, "conductivity_by_axis_within_one_100_nm_grain_W_per_m_K": {"a": 3.2, "b": 5.0, "c": 4.8}, "frequency_below_which_heat_is_carried_in_100_nm_grains_cm-1": {"50%": 120, "90%": 321}, "percent_of_heat_by_the_lowest_three_branches_in_100_nm_grains": 26, "lattice_thermal_diffusivity_mm2_per_s": 2.3, "isochoric_heat_capacity_MJ_per_m3_K": 2.4, "heat_carriers": {"median_free_path_nm": 14, "median_speed_km_per_s": 2.7, "median_lifetime_ps": 6.3, "percent_of_heat_capacity_that_carries_half_the_heat": 2.2}, "frequency_below_which_heat_is_carried_cm-1": {"50%": 88, "90%": 302}, "percent_of_heat_by_frequency_cm-1": {"0 to 50": 28, "50 to 100": 27, "100 to 150": 20, "150 to 200": 5, "200 to 250": 4, "250 to 300": 5, "300 to 350": 5, "over 350": 5}, "percent_of_heat_by_branch": {"1": 11, "2": 15, "3": 11, "4": 3, "5": 8, "6": 1, "7 to 60": 50}, "modes_that_carry_the_most_heat": [{"branch": 5, "at": "q = (1/3, 0, 1/7)", "equivalent_wavevectors": 4, "frequency_cm-1": 63, "speed_km_per_s": 5.6, "lifetime_ps": 16, "percent_of_heat": 3.1}, {"branch": 5, "at": "q = (1/3, 1/7, 0)", "equivalent_wavevectors": 4, "frequency_cm-1": 63, "speed_km_per_s": 5.6, "lifetime_ps": 16, "percent_of_heat": 3.1}, {"branch": 3, "at": "q = (0, 0, 1/7)", "equivalent_wavevectors": 2, "frequency_cm-1": 48, "speed_km_per_s": 5.6, "lifetime_ps": 24, "percent_of_heat": 2.9}, {"branch": 3, "at": "q = (1/3, 0, 0)", "equivalent_wavevectors": 2, "frequency_cm-1": 42, "speed_km_per_s": 5.8, "lifetime_ps": 26, "percent_of_heat": 2.9}, {"branch": 3, "at": "q = (0, 1/7, 0)", "equivalent_wavevectors": 2, "frequency_cm-1": 47, "speed_km_per_s": 5.6, "lifetime_ps": 20, "percent_of_heat": 2.5}, {"branch": 2, "at": "q = (1/3, 0, 0)", "equivalent_wavevectors": 2, "frequency_cm-1": 24, "speed_km_per_s": 3.4, "lifetime_ps": 57, "percent_of_heat": 2.2}, {"branch": 2, "at": "q = (0, 0, 1/7)", "equivalent_wavevectors": 2, "frequency_cm-1": 28, "speed_km_per_s": 3.3, "lifetime_ps": 48, "percent_of_heat": 2.1}, {"branch": 1, "at": "q = (1/3, 0, 0)", "equivalent_wavevectors": 2, "frequency_cm-1": 24, "speed_km_per_s": 3.4, "lifetime_ps": 55, "percent_of_heat": 2.0}], "heat_capacity_weighted_anharmonic_linewidth_percent_of_frequency": 2.0, "cubic_forces_at_classical_thermal_displacements_percent_of_harmonic": 14, "four_phonon_percent_of_heat_carrying_phonons_scattering": 10, "tunnelling_percent_of_conductivity": null}, "structure": {"cell": {"a": 16.438, "b": 5.881, "c": 5.898}, "sites": [["Ba", "4c", 0.1272, 0, 0], ["Ba", "4c", 0.3808, 0, 0.0103], ["Hf", "2a", 0, 0, 0.4995], ["Hf", "4c", 0.2543, 0, 0.501], ["Ti", "2b", 0.5, 0, 0.5349], ["O", "4c", 0.1273, 0, 0.4989], ["O", "4c", 0.3822, 0, 0.4903], ["O", "4d", 0, 0.2501, 0.2495], ["O", "4e", 0.5, 0.2382, 0.7372], ["O", "8f", 0.2539, 0.2497, 0.7497]], "relaxed_in": "r²SCAN", "starting_structure": "a guess, made by putting other elements into another crystal's structure, and relaxing or resizing it with learned potentials"}, "ground_state": {"method": "r²SCAN", "program": "dft", "energy_above_hull_meV_per_atom": 2, "magnetic_order": "none"}, "notes_on_the_results": {"notes": ["The conductivity would be 11% higher without four-phonon scattering, and unchanged in the relaxation-time approximation.", "Our own correction for the longest sound waves, which phono3py's mesh samples poorly, gives 12% of the conductivity.", "The grains' walls are taken to scatter every phonon. The conductivity in grains includes 0.61 W/(m K) of tunnelling, which was calculated again with the walls' scattering added to the modes' widths. The values by axis within one grain include tunnelling.", "Tunnelling isn't calculated again for the mean values without four-phonon scattering and with one isotope of each element, but is held at 0.61 W/(m K).", "By the fitted force constants, the lowest optical mode at Γ is 60 cm⁻¹, moving the atoms mostly along c, with 49% of its kinetic energy on Ba (27% on Ba1 and 23% on Ba2) and 44% on Hf (44% on Hf2); and the lowest mode of the waves that double the cell, at q = (1/2, 0, 0), is 34 cm⁻¹, moving the atoms mostly along b, with 48% of its kinetic energy on Hf (25% on Hf1 and 24% on Hf2), 41% on Ba (35% on Ba1) and 11% on O. Under 40 cm⁻¹ the fit can be off by tens of cm⁻¹, and can hide a weak instability. A mode can be low because its atoms are heavy, so these shares needn't show which atom is held most loosely.", "A separate calculation of its harmonic spectrum, by frozen waves, found no imaginary mode at its own wavevectors."]}, "run_times": {"this_property": ["Drawing of randomly displaced supercells: 3 s on 4 vCPUs (AMD EPYC).", "r²SCAN single point, 68 runs: from 7 s (60 atoms, 6 k-points) to 25 s (100 atoms, 4 k-points) on 16 vCPUs (AMD EPYC), summing to 17 min.", "r²SCAN single point, 6 runs (60 atoms, 3 k-points): 16 to 21 s each on 4 vCPUs (AMD EPYC), summing to 1.9 min.", "r²SCAN DFPT permittivity and Born charges with their ground state (20 atoms, 32 k-points, further k-points of its own for the field's response): 20 s on 16 vCPUs (AMD EPYC).", "phono3py and FourPhonon, phonon Boltzmann transport with three-phonon scattering and randomly sampled four-phonon processes, after a fit of force constants to given forces (20 atoms, 294 three-phonon q-points): 6.0 min on 16 vCPUs (AMD EPYC).", "Together these used 6.3 vCPU-hours."]}}